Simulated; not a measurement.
{"film": "amorphous In–Sb oxide (In:Sb = 5:1)", "defect": "an oxygen vacancy", "series": "Oxygen vacancies in amorphous In–Sb oxide (In:Sb = 5:1), from site to site", "method": "Plane-wave PAW DFT in our DFT code, at the one k-point (¼, ¼, ¼) and at the film's own fixed lattice. r²SCAN found the structures, with the middle of a smooth cutoff at 330 eV in the searches and then at 540 eV. HSE06, DD-PBE0 and HISS are single points at those structures, at 510 eV. DD-PBE0 has 1/ε∞ = 0.25 of exact exchange, by the film's calculated ε∞, and HISS is a double range-separated hybrid. An even number of electrons was relaxed without spin, and then tested for a lower magnetic state in r²SCAN, but in the hybrids only at saddles with a narrow gap. \"HSE06, relaxed\" is no single point, but has each structure converged again in HSE06. At each charge DFT relaxed starting structures about the site, and for a full shell that stayed there a learned potential proposed more. The lowest form at the site was taken, which needn't be the lowest in the cell. Where hops were searched, it then settled, step by step, into any lower minimum that it reaches with its electrons kept, either over less than 0.2 eV or, if that minimum is no hop away, by a way no higher than its lowest hop. Values are for the settled form unless they say otherwise. A vacancy lies at that O site of the perfect film which is left over when all O are matched to those by the least movement, so it can move while trapped electrons stay on some of the same metals. An ionised one often settles at another site, and its main level then includes that move. Annealing, which wasn't done, would let an ionised one find lower sites and the glass close up further about it, and so raise its levels. Where no other start held two electrons, some moved metals or an O by 1 to 3 Å to make room for them, and how fast such a form arises is unknown. A hop moves an O or H by over 1.5 Å to another site, or changes what an H is bonded to. It keeps any trapped electrons at every minimum and saddle on its way, and in r²SCAN has a barrier back of at least 0.15 eV. Its barrier is r²SCAN's highest saddle over the start, with no zero-point energy or correction for images. Where it has several, those within 0.1 eV of that one were tested too, and some lower ones, as where its prefactor is large. Its rate adds the waiting time over any of them that lengthens the wait by a quarter or more in some method. An untested one may still be the slowest. A rate is along that one way, and counts no time in any minimum but the start. A hop's end may fall further. A single hop may be undone, so these aren't the activation energies of diffusion. Climbing-image nudged elastic bands (NEBs) ran towards the likeliest neighbouring minima. A saddle was sought at each hump, and any that converged was relaxed down both sides, until saddles, or NEBs with no hump, joined the two ends, or a few rounds had run. The lowest hops found are given, with each sort of end in turn. Rates are from harmonic transition-state theory with quantum modes and no thermal expansion, times Skodje and Truhlar's tunnelling factor for a parabolic barrier. A prefactor is one saddle's rate divided by exp(−barrier/kT), so it includes the zero-point energy, which the barrier leaves out. Every method's rate has r²SCAN's prefactor, in which any other mode within 15 cm⁻¹ of zero counts as 15. The modes are the whole cell's, at the lower cutoff. Structures and charges are r²SCAN's. A metal counts as bonded to O and to H within 2.65 and 2.45 Å for In and 2.55 and 2.25 Å for Sb. A bond to O is broken or made if it passes that by 0.15 Å on both sides. Coordinates are in Å from the O, the vacant site, the H or the middle of two H.", "film's_making": "The film is modelled by 6 cubic and periodic cells of 160 atoms, with no surface and no hydrogen of their own. They're fully oxidised (In at +3, Sb at +5), so no cation dopes them, and they have no carriers. A learned potential cooled each from a melt, at 30 K/ps from 1,900 to 700 K, at no pressure. Its cations began mixed at random, and cells so small can't show whether they would separate. 4 more of this film's cells were dropped for an O–O bond. r²SCAN relaxed the cells to zero pressure, though a cube keeps a shear stress, mostly of 1 to 2 GPa, and aged them: it put a vacancy (neutral, and +2) or a proton at each O, or a hydride beside each metal atom, relaxed, undid that and relaxed again, and kept forms that were over 0.04 eV lower with no O–O or metal–metal bond. A wider search can still find lower ones. A sputtered or ALD film isn't made so, and its structure may differ.", "known_errors": "A random sample of defects was repeated, across some tens of amorphous oxides of In or Sn with various other cations. At the same structures, 55 r²SCAN barriers differed in VASP by 0.04 eV (root mean square; 5% of their mean). Against the RPA at the same structures, 227 barriers differed by 14% of their mean in r²SCAN, 8% in HSE06, 7% in DD-PBE0 and 18% in HISS (root mean squares). On average r²SCAN's were 7% lower, and HISS's 7% higher. The following tests are of the same methods in amorphous In–Ga–Zn oxides, and not in this film. At 34 sites r²SCAN's search was repeated with twice the effort and another seed. Of their 50 lowest barriers, 37 stayed within 0.05 eV. The rest moved by a median of 24%, and three several-fold, mostly as the defect began in another form. At the full cutoff and with opposite finite differences, 12 hops' r²SCAN prefactors moved by 0.08 of a decade (root mean square; 20%), but the harmonic approximation itself wasn't tested. Converged again in cells eight times as large, in r²SCAN at the lower cutoff, 61 barriers moved by 0.10 eV (root mean square; 12% of their mean), and most where the defect rearranges the film widely. Nine more had saddles whose filled level lay over r²SCAN's conduction edge or within 0.3 eV of it, and at least four of those ionised. Even with their electrons kept at the defect, the nine fell by 25% on average (17% in HSE06 at those structures), and two by over 75%. ", "lab_check": "Nothing that this method gives for defects in this film has been checked against measurements. Against six measured amorphous oxides with Sn or Mg, HSE06's gaps were on average 31% too narrow, and HISS's and DD-PBE0's 12 and 15% off (root mean squares). What follows is of the same method in oxides of In, Ga and Zn alone. We found no measured barrier or rate that is known to be this defect's, so these values are unchecked. Models of films' anneals and transistors' drift that were built on like calculations have missed their tests against measurements.", "cell": {"atoms": "In50 Sb10 O100", "side_Å": 12.75, "film's_density_g/cm³": 6.74}, "site": "cell 5, site 111 (In4), an O that was chosen at random, apart from its cell's others", "charges": [{"charge": "+2", "start": {"vacant_O_site_in_the_perfect_film": {"its_metals_(and_how_many_O_each_has)": "In at 2.13 Å (5 O), In at 2.22 Å (5 O), In at 2.26 Å (5 O), In at 2.27 Å (6 O)", "Bader_charge_e": -1.28, "electron's_potential_energy_over_the_mean_at_O_eV": -0.51}}, "search": "21 relaxations at neighbouring places, 66 NEBs and 73 saddles", "hops": [{"hop": "the vacancy moves", "saddles_on_the_way": 1, "film's_change": {"furthest_move": "O by 2.48 Å", "move_over_0.5_Å": "10 O and 7 In", "bonds_broken": "11 In–O", "bonds_made": "12 In–O"}, "saddle": {"its_unstable_mode_moves_most": "O", "moving_O's_metals": "In at 2.01 Å (4 O), In at 2.06 Å (5 O)", "atoms_within_3.5_Å_of_the_moving_O_xyz": "O 0.00 0.00 0.00; In 0.11 0.17 2.00; In -1.52 0.79 -1.15; O 0.03 1.87 -2.21; O -0.94 -0.55 -2.73; In 2.05 1.18 -1.76; O 1.15 2.01 1.92; O 3.00 -0.02 -0.32; In 2.26 -2.03 0.10; O 1.62 -1.35 2.24; O -2.83 0.99 1.23", "imaginary_wavenumber_cm⁻¹": 53}, "end": {"metals_about_the_emptied_site": "In4"}, "end_over_the_start_eV": {"r²SCAN": -0.72, "HSE06": -0.57, "DD-PBE0": -0.56, "HISS": -0.36, "HSE06, relaxed": -0.62}, "barrier_eV": {"r²SCAN": 0.38, "HSE06": 0.44, "DD-PBE0": 0.44, "HISS": 0.54, "HSE06, relaxed": 0.4}, "barrier's_range_across_methods": {"eV": 0.16, "percent_of_their_mean": 36}, "zero-point_change_eV": -0.03, "rates": {"100 °C": {"prefactor_THz": 41.0, "log10_of_the_rate_per_second": {"r²SCAN": 8.5, "HSE06": 7.7, "DD-PBE0": 7.7, "HISS": 6.4, "HSE06, relaxed": 8.2}, "range_in_decades": 2.2}, "250 °C": {"prefactor_THz": 39.0, "log10_of_the_rate_per_second": {"r²SCAN": 10.0, "HSE06": 9.4, "DD-PBE0": 9.3, "HISS": 8.4, "HSE06, relaxed": 9.7}, "range_in_decades": 1.5}, "400 °C": {"prefactor_THz": 38.0, "log10_of_the_rate_per_second": {"r²SCAN": 10.8, "HSE06": 10.3, "DD-PBE0": 10.3, "HISS": 9.6, "HSE06, relaxed": 10.6}, "range_in_decades": 1.2}}}, {"hop": "the vacancy moves", "saddles_on_the_way": 2, "film's_change": {"furthest_move": "O by 2.11 Å", "move_over_0.5_Å": "14 O, 6 In and 1 Sb", "bonds_broken": "11 In–O and 1 Sb–O", "bonds_made": "9 In–O and 1 Sb–O"}, "saddle": {"its_unstable_mode_moves_most": "O", "moving_O's_metals": "In at 2.07 Å (5 O), In at 2.10 Å (4 O), Sb at 2.53 Å (6 O)", "atoms_within_3.5_Å_of_the_moving_O_xyz": "O 0.00 0.00 0.00; In 1.39 -0.37 -1.49; In -1.05 1.78 0.40; Sb -0.09 -1.82 1.75; O -1.90 -1.31 1.23; O 0.07 -2.82 0.05; In -2.39 -1.85 -0.67; O 1.87 -1.48 1.99; O 0.53 3.01 0.68; O 2.14 1.56 -1.91; O -1.84 1.57 2.28; O 3.35 -0.14 -0.08; In 2.81 0.45 1.96", "imaginary_wavenumber_cm⁻¹": 92}, "end": {"metals_about_the_emptied_site": "In3Sb"}, "end_over_the_start_eV": {"r²SCAN": -1.02, "HSE06": -1.04, "DD-PBE0": -1.04, "HISS": -1.02, "HSE06, relaxed": -1.08}, "barrier_eV": {"r²SCAN": 0.49, "HSE06": 0.46, "DD-PBE0": 0.45, "HISS": 0.47, "HSE06, relaxed": 0.43}, "barrier's_range_across_methods": {"eV": 0.06, "percent_of_their_mean": 14}, "zero-point_change_eV": -0.01, "other_saddles_that_slow_it": [{"over_r²SCAN's_highest_eV": {"r²SCAN": -0.1, "HSE06": 0.04, "DD-PBE0": 0.04, "HISS": 0.18}, "imaginary_wavenumber_cm⁻¹": 55, "zero-point_change_eV": -0.04, "prefactor_THz": {"100 °C": 68.0, "250 °C": 62.0, "400 °C": 59.0}}], "rates": {"100 °C": {"prefactor_THz": 51.0, "log10_of_the_rate_per_second": {"r²SCAN": 7.0, "HSE06": 7.0, "DD-PBE0": 7.1, "HISS": 5.1, "HSE06, relaxed": 7.4}, "range_in_decades": 2.3}, "250 °C": {"prefactor_THz": 54.0, "log10_of_the_rate_per_second": {"r²SCAN": 8.9, "HSE06": 8.9, "DD-PBE0": 8.9, "HISS": 7.6, "HSE06, relaxed": 9.1}, "range_in_decades": 1.6}, "400 °C": {"prefactor_THz": 55.0, "log10_of_the_rate_per_second": {"r²SCAN": 10.0, "HSE06": 9.9, "DD-PBE0": 9.9, "HISS": 8.9, "HSE06, relaxed": 10.1}, "range_in_decades": 1.2}}, "notes": ["Its rates count the other saddle given too, while the barrier and the prefactor beside them are those of r²SCAN's highest alone. A height over it is from single points at both saddles, as the search left them, with spin tested only at a narrow gap. Relaxed HSE06 takes HSE06's."]}, {"hop": "the vacancy moves", "saddles_on_the_way": 2, "film's_change": {"furthest_move": "O by 3.10 Å", "move_over_0.5_Å": "7 O and 6 In", "bonds_broken": "10 In–O and 1 Sb–O", "bonds_made": "7 In–O"}, "saddle": {"its_unstable_mode_moves_most": "O", "moving_O's_metals": "Sb at 1.88 Å (6 O), In at 2.06 Å (6 O)", "atoms_within_3.5_Å_of_the_moving_O_xyz": "O 0.00 0.00 0.00; Sb -1.66 0.27 0.84; In 1.50 1.08 -0.92; O 2.17 -1.03 -0.62; O -2.36 -1.57 0.14; O -2.55 1.04 -0.72; O -0.04 1.78 -2.25; O -1.33 -1.10 2.31; O 1.17 0.23 2.74; O -1.34 1.76 2.12; In 1.02 -2.67 -1.15; In 2.67 -0.63 1.43; In -1.69 0.52 -2.67; O 2.91 1.33 0.67; O 1.47 -2.33 2.14", "imaginary_wavenumber_cm⁻¹": 59}, "end": {"metals_about_the_emptied_site": "In3Sb"}, "end_over_the_start_eV": {"r²SCAN": -1.16, "HSE06": -1.33, "DD-PBE0": -1.33, "HISS": -1.39, "HSE06, relaxed": -1.38}, "barrier_eV": {"r²SCAN": 0.6, "HSE06": 0.6, "DD-PBE0": 0.6, "HISS": 0.68, "HSE06, relaxed": 0.57}, "barrier's_range_across_methods": {"eV": 0.11, "percent_of_their_mean": 18}, "zero-point_change_eV": -0.01, "rates": {"100 °C": {"prefactor_THz": 17.0, "log10_of_the_rate_per_second": {"r²SCAN": 5.1, "HSE06": 5.1, "DD-PBE0": 5.1, "HISS": 4.1, "HSE06, relaxed": 5.5}, "range_in_decades": 1.5}, "250 °C": {"prefactor_THz": 17.0, "log10_of_the_rate_per_second": {"r²SCAN": 7.4, "HSE06": 7.4, "DD-PBE0": 7.4, "HISS": 6.7, "HSE06, relaxed": 7.7}, "range_in_decades": 1.1}, "400 °C": {"prefactor_THz": 17.0, "log10_of_the_rate_per_second": {"r²SCAN": 8.7, "HSE06": 8.7, "DD-PBE0": 8.7, "HISS": 8.1, "HSE06, relaxed": 9.0}, "range_in_decades": 0.8}}}]}, {"charge": "0", "start": {"vacant_O_site_in_the_perfect_film": {"its_metals_(and_how_many_O_each_has)": "In at 2.13 Å (5 O), In at 2.22 Å (5 O), In at 2.26 Å (5 O), In at 2.27 Å (6 O)", "Bader_charge_e": -1.28, "electron's_potential_energy_over_the_mean_at_O_eV": -0.51}, "trapped_electrons": {"of_the_highest_filled_level": "In with 3 O has 20% (and gains 0.63 e), In with 3 O has 16% (and gains 0.50 e)", "closest_of_those_metals": "In–In at 2.81 Å, against 3.57 in the perfect film"}}, "search": "15 relaxations at neighbouring places, 19 NEBs and 20 saddles", "ionising": "It can give electrons to the conduction band. In r²SCAN the lowest such way found has its top 0.42 eV over the start. That is only an upper bound, and has no rate, since the band lies well over its true edge at this k-point.", "hops": "None with a converged saddle and its electrons trapped all the way was found within about 3.5 eV, which doesn't show that there is none.", "notes": ["The search went on past any minimum in which its electrons stayed on the same two metals, or in the same lone pair of a Sn, Sb or Ge, and counted that as its own site."]}], "note_on_the_runs": "A run of rough relaxations has up to four, with the time of all and the steps of the longest.", "run_times": ["rough r²SCAN relaxations of a search, in our DFT code, 11 runs (159 atoms): 291 to 1,880 s each on 4 vCPUs (AMD EPYC, Intel Xeon).", "rough r²SCAN bands, with their saddles and descents, in our DFT code, 85 runs (159 atoms): 242 to 3,430 s each on 4 vCPUs (AMD EPYC, Intel Xeon).", "r²SCAN saddle search and single point, in our DFT code, 4 runs (159 atoms): 203 to 441 s each on 8 vCPUs (AMD EPYC, Intel Xeon).", "single points in HSE06, DD-PBE0, HISS, with the search for lower states, in our DFT code, 6 runs (159 atoms): 596 to 1,401 s each on 16 vCPUs (AMD EPYC, Intel Xeon).", "HSE06 saddle search and single point, in our DFT code, 3 runs (159 atoms): 780 to 1,065 s each on 16 vCPUs (AMD EPYC, Intel Xeon).", "r²SCAN relaxation and single point, in our DFT code, 3 runs (159 atoms): 167 to 250 s each on 8 vCPUs (AMD EPYC, Intel Xeon).", "HSE06 relaxation and single point, in our DFT code, 3 runs (159 atoms): 432 to 868 s each on 16 vCPUs (AMD EPYC, Intel Xeon).", "the whole cell's rough r²SCAN force constants, by finite differences, in our DFT code, 5 runs (159 atoms): 171 to 191 s each on one H100.", "single points in r²SCAN, HSE06, DD-PBE0, HISS, with the search for lower states, in our DFT code, 2 runs (159 atoms): 40 s each on one H100."]}